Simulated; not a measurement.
{"formula": "AgZr2S4", "space_group": "Fd-3m", "property": "orbital make-up of the electronic states", "method": {"name": "r²SCAN, with Löwdin's projections of the states", "program": "our DFT code", "known_error": "In our tests on 61 crystals, our DFT code and VASP agreed within 0.05 eV on a centre and 1 point on a share nine times in ten, but another choice of orbitals often changes a share by 10 to 60% of itself, and typically moves a centre by 0.1 eV, or by 0.3 for an early metal's d and 0.7 for a metal's p."}, "notes": ["Our DFT code projects the states on free atoms' orbitals, made orthogonal by Löwdin's method, and our own script averages over energy, so counts and shares are approximate.", "A shell's centre is the mean energy of the middle 80% of its filled states, over all its element's atoms, and its marks are the means around their 10% and 90% points. Its count includes its share of the bonds, so a formally empty shell has one too.", "Energies are from the Fermi level, and states are counted down to −12 eV, or −17 for Zr 4d and S 3p. A shell may have gaps between its marks, so its centre is a mean and needn't be a level. Weight in a distant band can pull a mark far out, and the centre too.", "Densities of states are of both spins, and are converged to about 5%, except beside narrow peaks and in dips. Those at the Fermi level are averaged over about 0.1 eV, so beside a steep edge they take in its tail.", "The rest of the states lies in shells that aren't named, such as most elements' outer s, or in no orbital, as between the atoms. Most metals' empty p shells aren't projected on, so their neighbours' counts and shares take in part of that weight."], "structure": {"origin_choice": 2, "cell": {"a": 10.723}, "sites": [["Ag", "8a", 0.125, 0.125, 0.125], ["Zr", "16d", 0.5, 0.5, 0.5], ["S", "32e", 0.2587, 0.2587, 0.2587]], "relaxed_in": "r²SCAN", "starting_structure": "a guess, made by putting other elements into another crystal's structure, and relaxing or resizing it with learned potentials"}, "values": {"filled_shells": {"Ag 4d": {"electrons_per_atom": 9.8, "centre_eV": -4.64, "lower_mark_eV": -6.0, "upper_mark_eV": -2.7}, "Zr 4d": {"electrons_per_atom": 2.7, "centre_eV": null, "lower_mark_eV": null, "upper_mark_eV": -0.6}, "S 3p": {"electrons_per_atom": 4.7, "centre_eV": -4.41, "lower_mark_eV": -6.1, "upper_mark_eV": -2.6}}, "states_at_the_fermi_level_per_eV_per_atom": 0.51, "mean_states_per_eV_per_atom_in_ranges_from_the_fermi_level": {"−1.5 to 0 eV": 0.096, "−0.3 to 0 eV": 0.34, "0 to 0.3 eV": 0.53, "0 to 1.5 eV": 0.63}, "shares_at_the_fermi_level_percent": {"Zr 4d": 80, "S 3p": 11, "Ag 4d": 1, "the rest": 8}, "states_at_the_fermi_level_per_eV_per_atom_of_its_element": {"Ag 4d": 0.027, "Zr 4d": 1.43, "S 3p": 0.1}}, "ground_state": {"method": "r²SCAN", "program": "our DFT code", "energy_above_hull_meV_per_atom": 49, "magnetic_order": "none"}, "notes_on_the_results": {"notes": ["Part of Zr 4d lies far down, among the s bands, which pull its lower mark down to −10.9 eV, and can pull its centre too, which comes out at −4.43 eV, so neither is given as a value.", "Within 1.5 eV of the Fermi level the density of states, per eV and atom and averaged over about 0.1 eV, is highest (0.81) at +1.30 eV. Unaveraged, it is under 0.002, as in a gap or a very light band, from about −1.63 to −0.73 eV."]}, "run_times": {"this_property": ["Our DFT code, r²SCAN single point with density of states (14 atoms, 6×6×6 k-mesh, 11×11×11 k-mesh for the density of states): 9 s on 16 vCPUs (AMD EPYC)."]}}